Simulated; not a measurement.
{"film": "amorphous In–Ga oxide (In:Ga = 2:1)", "defect": "a doubly ionised oxygen vacancy", "series": "Oxygen vacancies in whole cells of amorphous In–Ga–Zn oxides, from film to film", "method": "Plane-wave PAW DFT in our DFT code, at the one k-point (¼, ¼, ¼) and at the film's own fixed lattice. r²SCAN found the structures, with the middle of a smooth cutoff at 330 eV in the searches and then at 540 eV. HSE06, DD-PBE0 and HISS are single points at those structures, at 510 eV. DD-PBE0 has 1/ε∞ = 0.259 of exact exchange, by the film's calculated ε∞, and HISS is a double range-separated hybrid. An even number of electrons was relaxed without spin, and then tested for a lower magnetic state in r²SCAN, but not in the hybrids. \"HSE06, relaxed\" has each structure converged again in HSE06. The search alone was at the k-point (½, ½, ½). A site is named by the metals about its O in the perfect film. A vacancy's site is the O's place that is left over when all O are matched to those by the least movement. The vacancy was relaxed at every O, and again with each near O halfway into it. Further starts came from a learned potential, which relaxed nine hard shakes at every O, and annealed the 16 lowest sites for 16 ps at up to 900 K. The neutral vacancy was relaxed at every O and about the lowest ionised forms, with metals drawn together, but had no anneal of its own, which may raise the level. A neutral form counts only if it keeps its electrons, though one that gives them to the conduction band may lie lower. A minimum or a hop wasn't kept if its atoms that move over 0.5 Å (16 or more, for a neutral form) form a chain across the cell, and so join their own images. A glass can relax for good when it's disturbed. So at low or limiting minima the defect was undone and the film relaxed, and any gain of over 0.05 eV was added back there, and at each minimum that is nearer to that film than to the first. That test can miss a gain, so a low site may still owe some of its depth to one. It can also find a gain that a form hadn't taken, which puts that form too high. A vacancy's O was put back in its own place and in other holes, 24 of them for the lowest sites. Hops between those minima were then tried in rounds, the likeliest to carry the flow first, by nudged elastic bands, and each saddle was converged and relaxed down both sides. It gets the lesser of their gains, and lies no lower than either. A converged elastic band also joins its own ends, at its top, and a low one that failed to was run longer, with twice the images. A band can step over a narrow saddle or a gain, or pass through a minimum or a hop that spans the cell, and so may join its ends too low. A minimum's chain across the cell was counted from the first film. But once the search had ended, up to two refused minima of charge +2 were tested further, if they lay over 0.05 eV under the lowest and had no chain as counted from a film that had relaxed for good. Each was kept if it stayed that low after more tests for a gain, and also after allowing for its change against plain vacancies in a cell four times as large. A gain that those tests found was also added back at any kept minimum that is nearer to its film than to every earlier one. The long-range barrier is the top of the lowest way that was found from a site to its own periodic image, over the cell's lowest site, without the zero-point energy. The diffusivity D is that of one defect in equilibrium on the whole periodic network, as the mean of three axes. The search aims at the lowest way in any direction, so D is often that of one channel, which repeats from cell to cell. Rates are from harmonic transition-state theory with quantum modes and no thermal expansion, times Skodje and Truhlar's tunnelling factor for a parabolic barrier. A prefactor is one saddle's rate divided by exp(−barrier/kT), so it includes the zero-point energy, which the barrier leaves out. Every method's rate has r²SCAN's prefactor, in which any other mode within 15 cm⁻¹ of zero counts as 15. The modes are the whole cell's, at the search's settings. A site's share of the time includes its vibrations' free energy, and a rate from the lowest site counts only for that site's share. Only the sites and saddles that matter most were converged at 540 eV, and have their own hybrids and modes. The rest keep the search's energies, moved as those moved on average, though a hybrid can reorder them by a few tenths of an eV. A linear fit of ours, of the hybrids' energies to interatomic distances, then picked any further minima of charge +2 that a hybrid might put under the lowest, and up to three of those were converged too. One was passed over if it lay in another relaxed film, or if its own or a neighbour's undoing showed a gain in r²SCAN, or by that fit one of over half its depth in a hybrid. No value is the fit's. It also picked saddles to converge, where their assumed heights made a hybrid's way across seem too low or too high. A step's free energy is never taken as lower than that of either end. Where unconverged minima more than halved D in that way, the weightiest were converged too. A missed hop would make D too low, and a missed deeper site too high. A real film also has rarer and deeper sites than one cell, and other defects that trap, so fewer defects should move more slowly there. A formation energy has the Fermi level at the same method's conduction edge, with the atoms at rest, counts O from ½O₂ and H from ½H₂, and has Kumagai and Oba's correction for a charge's images, as the mean over the cell's converged structures at that charge. The level is the Fermi level at which the lowest forms that were found at the two charges tie, wherever they lie in the cell. It's counted from that edge, so one in the gap is negative. D is the vacancy's, as the net flow of O that it carries, and not a tracer's. D at the edge is for the Fermi level at the conduction edge, if the ionised vacancy freely becomes the cell's lowest neutral one, which is assumed not to move. That one's hops would raise it, and a lower neutral form would lower it. It leaves out the charge +1, and the change in vibrations between those two. In, Ga and Zn count as bonded to O within 2.65, 2.35 and 2.5 Å, and to H within 2.45, 2.2 and 2.25. A bond to O is broken or made if it passes that by 0.15 Å on both sides.", "film's_making": "The film is modelled by 8 cubic, periodic and stoichiometric cells of 180 atoms, with no surface and no hydrogen of their own. A learned potential cooled each from a melt, at 10 K/ps from 1,900 to 700 K, at no pressure. r²SCAN relaxed the cells to zero pressure, though a cube keeps a shear stress of about 1 GPa, and aged them: it put a vacancy (neutral, and +2) or a proton at each O, or a hydride beside each metal atom, relaxed, undid that and relaxed again, and kept any form that was over 0.04 eV lower with no O–O or metal–metal bond. A wider search can still find lower ones. A sputtered or ALD film isn't made so, and its structure may differ.", "known_errors": "An ionised vacancy's change fills much of so small a cell, so one cell's figures are rough. In six cells of different compositions, r²SCAN's search went on with more starts at every O, about 65% more hops and a longer anneal at 1,000 K. That found a lower way across in three, by 0.10 to 0.32 eV, and moved the barrier by 0.13 eV (root mean square; 9%) and D at 300 °C by 0.9 of a decade. In 12 cells the lowest site and the two weightiest saddles were converged again in a cell eight times as large, in r²SCAN at the lower cutoff and with no new search. The heights of 19 saddles moved by 0.27 eV (root mean square; 19% of the mean barrier), and by up to 0.8, while 5 didn't converge. None of those cells was of lowered density. A minimum that is nearer to several relaxed films than to the first takes the greatest of their gains, which may be too much. At the search's own sites every method takes r²SCAN's gain, which the lowest has in about a third of the cells. Some of a site's depth in a hybrid may be a gain of the film's that r²SCAN lacks. The remaining tests were of single hops in such films. At the full cutoff and with opposite finite differences, 12 hops' r²SCAN prefactors moved by 0.08 of a decade (root mean square; 20%), but the harmonic approximation itself wasn't tested. At the same structures, 31 r²SCAN barriers differed in VASP by 0.05 eV (root mean square; 6%). Against the RPA at the same structures, 36 barriers of defects with H were on average 12% lower in r²SCAN, and 7 to 8% in HSE06 and DD-PBE0, while HISS's scattered by 12%. For 24 of bare vacancies, the root mean square difference was 5% in HSE06 and DD-PBE0, 10% in r²SCAN and 14% in HISS.", "lab_check": "We found no measured barrier or rate that is known to be this defect's, so these values are unchecked. Models of films' anneals and transistors' drift that were built on like calculations have missed their tests against measurements.", "cell": {"name": "cell 8", "atoms": "In48 Ga24 O108", "side_Å": 13.11, "film's_density_g/cm³": 6.44, "defects_per_cm³": "4e+20"}, "search": "803 relaxations and 630 tried hops gave 468 minima and 247 saddles that were kept. Of those, 7 sites and 19 tops were converged at 540 eV and kept, which in r²SCAN at 300 °C have 90% of the defect's time and 51% of the resistance. The main ones are given.", "lowest_sites": [{"site": "O 111 (In2Ga)", "film's_change": {"furthest_move": "O by 1.36 Å", "move_over_0.5_Å": "9 O, 2 In and 1 Ga", "bonds_broken": "6 In–O and 3 Ga–O", "bonds_made": "3 In–O and 1 Ga–O"}, "over_the_lowest_eV": {"r²SCAN": 0.0, "HSE06": 0.0, "DD-PBE0": 0.0, "HISS": 0.0, "HSE06, relaxed": 0.0}, "share_of_the_defect's_time_in_r²SCAN": {"100 °C": "10%", "400 °C": "3%"}}, {"site": "O 111 (In2Ga)", "film's_change": {"furthest_move": "O by 1.44 Å", "move_over_0.5_Å": "5 O, 1 In and 2 Ga", "bonds_broken": "6 In–O and 2 Ga–O", "bonds_made": "5 In–O and 1 Ga–O"}, "over_the_lowest_eV": {"r²SCAN": 0.06, "HSE06": 0.17, "DD-PBE0": 0.17, "HISS": 0.27, "HSE06, relaxed": 0.17}, "share_of_the_defect's_time_in_r²SCAN": {"100 °C": "17%", "400 °C": "8%"}}, {"site": "O 107 (In3Ga)", "film's_change": {"furthest_move": "O by 0.99 Å", "move_over_0.5_Å": "4 O and 1 In", "bonds_broken": "5 In–O", "bonds_made": "5 In–O and 1 Ga–O"}, "over_the_lowest_eV": {"r²SCAN": 0.15, "HSE06": 0.44, "DD-PBE0": 0.46, "HISS": 0.84, "HSE06, relaxed": 0.48}, "share_of_the_defect's_time_in_r²SCAN": {"100 °C": "41%", "400 °C": "40%"}}], "lowest_way_across_in_r²SCAN": {"steps": 18, "sites": "O 87 (In2Ga), O 132 (InGa2), O 152 (In4), O 131 (In4Ga), O 169 (In2Ga2), O 79 (In2Ga), O 167 (In2Ga), O 111 (In2Ga), O 104 (In3Ga), O 153 (In3), O 87 (In2Ga)"}, "limiting_steps": [{"step": "O moves into the vacancy", "top": "a saddle", "sites": ["In2Ga2", "In4Ga"], "O_moves_Å": 1.58, "film's_change": {"furthest_move": "O by 1.58 Å", "move_over_0.5_Å": "5 O", "bonds_broken": "3 In–O", "bonds_made": "3 In–O and 2 Ga–O"}, "moving_O's_metals": "Ga at 1.83 Å (4 O), In at 2.04 Å (6 O)", "atoms_within_3.5_Å_of_the_moving_O_xyz": "O 0.00 0.00 0.00; Ga -0.34 -0.06 1.80; In -0.18 1.64 -1.20; O 1.61 -1.37 1.64; Ga 2.62 -0.55 0.36; O 0.15 2.66 0.74; O -2.00 -0.04 -2.02; O 0.05 -2.50 -1.41; O -0.83 -1.78 2.24; In 0.35 -2.93 0.98; In -3.02 -0.73 -0.35; O 2.93 0.87 -0.79; O 0.69 0.93 3.03; O 0.47 0.49 -3.20; O -2.02 0.55 2.59; In -0.59 -1.32 -3.08; In 1.88 2.27 1.78", "imaginary_wavenumber_cm⁻¹": 146, "over_the_lowest_site_eV": {"r²SCAN": 1.02, "HSE06": 1.13, "DD-PBE0": 1.14, "HISS": 1.31, "HSE06, relaxed": 1.16}, "prefactor_from_r²SCAN's_lowest_site_THz": {"100 °C": 16.0, "200 °C": 15.0, "300 °C": 14.0, "400 °C": 14.0}, "share_of_the_network's_resistance_in_r²SCAN": {"100 °C": "37%", "400 °C": "12%"}}, {"step": "the film rearranges about the defect", "top": "a saddle", "sites": ["In4Ga"], "O_moves_Å": 0.95, "film's_change": {"furthest_move": "O by 1.11 Å", "move_over_0.5_Å": "5 O", "bonds_broken": "5 In–O and 1 Ga–O", "bonds_made": "2 In–O"}, "moving_O's_metals": "Ga at 1.92 Å (5 O), In at 2.13 Å (5 O), In at 2.52 Å (6 O), In at 2.58 Å (6 O)", "atoms_within_3.5_Å_of_the_moving_O_xyz": "O 0.00 0.00 0.00; Ga 1.81 -0.58 -0.27; In -1.05 1.85 0.01; In -0.96 -1.03 -2.08; O 1.20 -2.27 0.15; In -0.50 -2.19 1.27; O -1.75 0.99 -1.83; In 1.07 1.18 2.30; O 2.67 0.42 1.06; O -1.46 -2.47 -0.59; O 0.46 2.82 1.11; O -1.02 1.01 2.79; O 2.61 -0.38 -1.98; O 2.19 2.17 -1.28", "imaginary_wavenumber_cm⁻¹": 91, "over_the_lowest_site_eV": {"r²SCAN": 1.05, "HSE06": 1.13, "DD-PBE0": 1.14, "HISS": 1.29, "HSE06, relaxed": 1.16}, "prefactor_from_r²SCAN's_lowest_site_THz": {"100 °C": 22.0, "200 °C": 21.0, "300 °C": 20.0, "400 °C": 20.0}, "share_of_the_network's_resistance_in_r²SCAN": {"100 °C": "15%", "400 °C": "11%"}, "notes": ["Here or in a minimum beside it the film itself has relaxed for good, for which 0.06 eV, from the search, was added to every method's energy."]}, {"step": "the film rearranges about the defect", "top": "a saddle", "sites": ["In3", "In2Ga"], "O_moves_Å": 1.34, "film's_change": {"furthest_move": "O by 1.43 Å", "move_over_0.5_Å": "3 O", "bonds_broken": "4 In–O and 1 Ga–O", "bonds_made": "2 In–O and 1 Ga–O"}, "moving_O's_metals": "In at 2.04 Å (5 O), In at 2.05 Å (6 O), In at 2.07 Å (5 O)", "atoms_within_3.5_Å_of_the_moving_O_xyz": "O 0.00 0.00 0.00; In 1.04 1.35 -1.13; In 1.05 0.33 1.73; In -1.49 -0.81 -1.19; O -0.20 0.18 -2.86; O -0.68 -2.72 -0.79; O 1.45 2.47 0.62; O -0.69 1.23 2.62; O 2.95 0.22 0.40; In -2.32 1.36 1.31; O -3.08 -0.41 0.24; O -2.49 1.71 -0.82; O -1.46 -1.78 2.29; In 1.44 -2.94 -0.61", "imaginary_wavenumber_cm⁻¹": 55, "over_the_lowest_site_eV": {"r²SCAN": 1.17, "HSE06": 1.42, "DD-PBE0": 1.44, "HISS": 1.78, "HSE06, relaxed": 1.45}, "prefactor_from_r²SCAN's_lowest_site_THz": {"100 °C": 76.0, "200 °C": 59.0, "300 °C": 52.0, "400 °C": 48.0}, "share_of_the_network's_resistance_in_r²SCAN": {"100 °C": "2%", "400 °C": "5%"}}, {"step": "one O shifts, by under 1.5 Å", "top": "a saddle", "sites": ["In3", "In2Ga"], "O_moves_Å": 1.4, "film's_change": {"furthest_move": "O by 1.40 Å", "move_over_0.5_Å": "1 O", "bonds_broken": "1 In–O and 1 Ga–O", "bonds_made": "2 In–O"}, "moving_O's_metals": "In at 2.13 Å (5 O), In at 2.14 Å (6 O), In at 2.17 Å (6 O)", "atoms_within_3.5_Å_of_the_moving_O_xyz": "O 0.00 0.00 0.00; In -1.28 -1.56 0.68; In -1.74 1.13 -0.51; In 1.38 1.65 -0.30; Ga 0.77 -0.16 2.59; O -0.26 2.27 -1.48; O -2.46 0.20 1.29; O 1.87 1.21 1.85; O -0.14 -1.79 2.39; O 2.30 -1.84 0.66; O -2.17 -0.40 -2.24; O 2.92 0.41 -1.40; O -0.44 -3.28 -0.10; In -0.48 -1.18 -3.17", "imaginary_wavenumber_cm⁻¹": 92, "over_the_lowest_site_eV": {"r²SCAN": 1.02, "HSE06": 1.18, "DD-PBE0": 1.2, "HISS": 1.4, "HSE06, relaxed": 1.22}, "prefactor_from_r²SCAN's_lowest_site_THz": {"100 °C": 6.4, "200 °C": 5.7, "300 °C": 5.3, "400 °C": 5.1}, "share_of_the_network's_resistance_in_r²SCAN": {"100 °C": "1%", "400 °C": "1%"}, "sets_the_barrier_in": ["r²SCAN"]}, {"step": "one O shifts, by under 1.5 Å", "top": "a saddle", "sites": ["In3", "In2Ga"], "O_moves_Å": 1.44, "film's_change": {"furthest_move": "O by 1.44 Å", "move_over_0.5_Å": "1 O", "bonds_broken": "2 In–O and 1 Ga–O", "bonds_made": "2 In–O"}, "moving_O's_metals": "In at 2.13 Å (5 O), In at 2.14 Å (6 O), In at 2.17 Å (6 O)", "atoms_within_3.5_Å_of_the_moving_O_xyz": "O 0.00 0.00 0.00; In -1.30 -1.54 0.69; In -1.73 1.15 -0.50; In 1.39 1.64 -0.31; Ga 0.78 -0.16 2.60; O -0.25 2.28 -1.48; O -2.45 0.23 1.30; O 1.88 1.20 1.86; O -0.11 -1.81 2.38; O 2.30 -1.82 0.70; O -2.16 -0.38 -2.24; O 2.93 0.37 -1.37; O -0.49 -3.30 -0.05; In -0.48 -1.21 -3.15", "imaginary_wavenumber_cm⁻¹": 90, "over_the_lowest_site_eV": {"r²SCAN": 1.09, "HSE06": 1.27, "DD-PBE0": 1.29, "HISS": 1.56, "HSE06, relaxed": 1.3}, "prefactor_from_r²SCAN's_lowest_site_THz": {"100 °C": 19.0, "200 °C": 16.0, "300 °C": 14.0, "400 °C": 13.0}, "share_of_the_network's_resistance_in_r²SCAN": {"100 °C": "1%", "400 °C": "1%"}, "sets_the_barrier_in": ["HSE06", "DD-PBE0", "HSE06, relaxed"]}, {"step": "the film rearranges about the defect", "top": "a shallow minimum, from which the path falls with no saddle", "sites": ["In2Ga", "In2Ga"], "O_moves_Å": 1.39, "film's_change": {"furthest_move": "O by 1.39 Å", "move_over_0.5_Å": "4 O", "bonds_broken": "6 In–O", "bonds_made": "3 In–O"}, "moving_O's_metals": "Ga at 1.84 Å (5 O), In at 1.99 Å (5 O), In at 2.28 Å (6 O)", "atoms_within_3.5_Å_of_the_moving_O_xyz": "O 0.00 0.00 0.00; Ga -1.08 1.44 -0.36; In -0.18 -1.85 -0.72; In 1.45 0.85 1.55; O -0.13 2.49 0.88; O 0.35 1.95 -1.91; Ga 1.92 0.96 -1.92; O 2.44 1.61 -0.22; O 0.72 -0.63 2.81; O -0.75 -2.76 1.05; O -2.64 1.38 0.87; O 2.16 -2.24 0.38; O 2.15 -0.81 -2.37; O -2.27 1.97 -1.65", "over_the_lowest_site_eV": {"r²SCAN": 1.02, "HSE06": 1.23, "DD-PBE0": 1.25, "HISS": 1.58, "HSE06, relaxed": 1.22}, "share_of_the_network's_resistance_in_r²SCAN": {"100 °C": "1%", "400 °C": "1%"}, "sets_the_barrier_in": ["HISS"]}], "long-range_barrier_eV": {"r²SCAN": 1.02, "HSE06": 1.27, "DD-PBE0": 1.29, "HISS": 1.58, "HSE06, relaxed": 1.3}, "its_range_across_methods": {"eV": 0.56, "percent_of_their_mean": 43}, "that_barrier_plus_the_lowest_site's_formation_energy_eV": {"r²SCAN": 2.21, "HSE06": 2.27, "DD-PBE0": 2.96, "HISS": 3.25, "HSE06, relaxed": 2.34}, "plainly_relaxed_vacancies_over_the_lowest_site_in_r²SCAN_eV": {"least": 0.06, "median": 1.49}, "level_(+2/0)_between_the_lowest_forms,_from_the_conduction_edge_eV": {"r²SCAN": 0.62, "HSE06": 0.6, "DD-PBE0": 0.28, "HISS": 0.47, "HSE06, relaxed": 0.58}, "diffusivity": {"100 °C": {"log10_of_D_in_cm²/s": {"r²SCAN": -15.4, "HSE06": -17.3, "DD-PBE0": -17.5, "HISS": -21.7, "HSE06, relaxed": -17.6}, "range_in_decades": 6.3, "log10_of_D_at_the_edge": "the same"}, "200 °C": {"log10_of_D_in_cm²/s": {"r²SCAN": -12.7, "HSE06": -13.9, "DD-PBE0": -14.1, "HISS": -17.3, "HSE06, relaxed": -14.1}, "range_in_decades": 4.6, "log10_of_D_at_the_edge": "the same"}, "300 °C": {"log10_of_D_in_cm²/s": {"r²SCAN": -11.0, "HSE06": -11.7, "DD-PBE0": -11.8, "HISS": -14.4, "HSE06, relaxed": -11.8}, "range_in_decades": 3.4, "log10_of_D_at_the_edge": "the same"}, "400 °C": {"log10_of_D_in_cm²/s": {"r²SCAN": -9.8, "HSE06": -10.2, "DD-PBE0": -10.3, "HISS": -12.3, "HSE06, relaxed": -10.3}, "range_in_decades": 2.6, "log10_of_D_at_the_edge": "the same"}}, "Arrhenius_fit_of_D": {"activation_energy_eV": {"r²SCAN": 0.94, "HSE06": 1.18, "DD-PBE0": 1.21, "HISS": 1.56, "HSE06, relaxed": 1.21}, "log10_of_D0_in_cm²/s": {"r²SCAN": -2.7, "HSE06": -1.3, "DD-PBE0": -1.2, "HISS": -0.6, "HSE06, relaxed": -1.2}}, "notes": ["The defect was undone at 65 minima of charge +2, and gains of up to 0.24 eV were added back at 100 of all 468.", "At 1 of the converged sites and tops the run in relaxed HSE06 failed or moved away, so the HSE06 single point stands in, plus the others' mean change on relaxing.", "In r²SCAN the level rests on a shallow neutral vacancy, whose electrons the band would probably take in a larger cell."], "run_times": ["rough r²SCAN relaxations of a search, in our DFT code, 244 runs (180 atoms): 51 to 1,358 s each on 4 vCPUs (AMD EPYC, Intel Xeon).", "rough r²SCAN searches for saddles, from guesses or nudged elastic bands, with their descents, in our DFT code, 422 runs (179 atoms): 111 to 5,900 s each on 4 vCPUs (AMD EPYC, Intel Xeon).", "rough r²SCAN nudged elastic bands with twice the images, and their saddles and descents, in our DFT code, 2 runs (179 atoms): 535 to 935 s each on 8 vCPUs (AMD EPYC, Intel Xeon).", "r²SCAN relaxation and single point, in our DFT code, 8 runs (179 atoms): 184 to 433 s each on 8 vCPUs (AMD EPYC, Intel Xeon).", "single points in HSE06, DD-PBE0, HISS, with the search for lower states, in our DFT code, 26 runs (179 atoms): 39 to 73 s each on one H100.", "HSE06 relaxation and single point, in our DFT code, 8 runs (179 atoms): 24 to 47 s each on one H100.", "the whole cell's rough r²SCAN force constants, by finite differences, in our DFT code, 25 runs (179 atoms): 132 to 215 s each on one H100.", "r²SCAN saddle search and single point, in our DFT code, 18 runs (179 atoms): 190 to 545 s each on 8 vCPUs (AMD EPYC, AMD EPYC 9755, Intel Xeon).", "HSE06 saddle search and single point, in our DFT code, 17 runs (179 atoms): 31 to 83 s each on one H100.", "the molecule O₂ in each method, in our DFT code (2 atoms): 82 s on one H200."]}